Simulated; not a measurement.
{"material": "I4/mmm CaO₂(001) on P6₃mc GaN(10-10)", "family": "junctions of semiconductors and insulators", "design": {"substrate": "GaN", "film": "CaO2", "fit": 1}, "method": "One abrupt interface between two stoichiometric slabs in vacuum, at 0 K, with the film strained to the substrate. Indices are on the axes of each space group's standard setting. Each crystal was relaxed beforehand in r²SCAN+rVV10 in VASP. The learned potential PET-MAD ranked its faces and endings, and with D3 chose the arrangement, and but for magnetic metals and some other magnets set the film's thinning and inner displacements and each slab's far face, which DFT holds as they are. r²SCAN+rVV10 in our DFT code (PAW, 480 eV, dipole correction) relaxed up to 6 Å on each side of the interface, and the same atoms of each slab alone, for up to three pairs of endings. The values are those of the pair with the highest work of separation less the cost of its two cuts, which is the potential's less what the bare slabs gain in DFT. Band edges are those of the unstrained bulk crystals in HSE06, plus any spin–orbit shift from r²SCAN in VASP, lined up by the atoms' potentials in each slab's middle, and followed to the interface along any field there.", "check_against_measurements": {"summary": "The valence offsets were compared with published measurements on 103 pairs, whatever face was measured, and the conduction offsets on 40, many of them derived from measured gaps. They were 0.91 and 0.93 eV off (root mean square). Half of the valence offsets were within 0.38 eV, but 19 missed by over 1 eV, and the worst by 3.9 eV. Sorted afterwards, those with a face that is said to be made neutral by a partly filled plane, or with a warning of a field, did no better than predicting no change, and those with a gap of over 6 eV were about 1.2 eV off. The work and the dipole are unchecked. About a fifth of the library was added after this comparison: most of its magnets, ordered alloys and semimetals, every crystal of over 24 atoms, and those with Pr, Nd or a noble gas.", "properties": {"valence offset": {"bar": "missed, with a mean error in a change of 0.92 eV, against a bar of 0.35 and 1.76 for predicting no change", "least_change_taken_as_resolved": "0.95 eV"}, "conduction offset": {"bar": "missed, with a mean error in a change of 0.70 eV, against a bar of 0.35 and 1.42 for predicting no change", "least_change_taken_as_resolved": "0.95 eV"}}}, "known_limit": "Our DFT code often warns that a k-mesh, which is shifted off Γ, lacks the crystal's symmetry. For 107 bulk crystals with that warning, the HSE06 gaps were within 0.1 eV of VASP's. Its effect on the slabs is untested.", "warnings": ["Nothing tests how far the two crystals would react in time, or whether this interface could be grown. Other faces, endings or oxygen contents can give very different values."], "substrate": {"formula": "GaN", "space_group": "P6_3mc", "lattice_lengths_A": [3.182, 3.182, 5.183], "face": "(10-10)", "cells_in_the_ending": 1, "outer_planes_before_relaxing": "GaN, GaN at 0.9 Å, GaN at 2.8 Å", "on_the_relaxed_bare_face": "each element's outermost atom lies at a depth of 0.0 Å for N and 0.2 Å for Ga", "hse06_gap_eV": 3.2, "r2scan_rvv10_gap_without_spin_orbit_coupling_eV": 2.32, "spin_orbit_coupling_included": true, "bare_ionisation_energy_eV": 6.54, "bare_electron_affinity_eV": 3.34}, "film": {"formula": "CaO2", "space_group": "I4/mmm", "lattice_lengths_A": [3.273, 3.273, 6.634], "face": "(001)", "cells_in_the_ending": 1, "outer_planes_before_relaxing": "O, Ca at 0.8 Å, O at 1.5 Å", "on_the_relaxed_bare_face": "each element's outermost atom lies at a depth of 0.0 Å for O and 0.8 Å for Ca", "note": "The lattice lengths are the unstrained crystal's, and the bare levels the strained film's.", "hse06_gap_eV": 5.11, "r2scan_rvv10_gap_without_spin_orbit_coupling_eV": 3.51, "spin_orbit_coupling_included": false, "bare_ionisation_energy_eV": 6.31, "bare_electron_affinity_eV": 1.2}, "fit": "5 cells of CaO₂(001) on 3 of GaN(10-10), with [100] along [1-210], in 49.5 Å² and 174 atoms; the film is strained by −2.8% and −5.0% in the plane and +3.9% along its normal", "values": {"valence_offset_eV": -0.46, "conduction_offset_eV": 1.45, "work_of_separation_J_per_m2": 0.88, "shortest_distance_across_A": 2.46, "interface_dipole_eV": -0.69, "alignment": "straddling (type I), with the lower conduction edge in GaN and the higher valence edge in GaN"}, "standard_errors": {}, "definitions": {"valence_offset_eV": "The film's valence edge less the substrate's.", "conduction_offset_eV": "The film's conduction edge less the substrate's.", "work_of_separation_J_per_m2": "The energy to part the interface into two relaxed slabs, with the film still strained.", "shortest_distance_across_A": "The shortest distance between an atom of the substrate and one of the film.", "interface_dipole_eV": "How far joining raises the film's levels against the substrate's, from where a common vacuum level puts them."}, "search": ["the learned potential PET-MAD, with D3's dispersion, relaxed 32 placings, and has a work of separation of 0.84 J/m² for this one", "GaN ends, before relaxing and in one cell of its face, in GaN, GaN at 0.9 Å, GaN at 2.8 Å", "CaO₂ ends, before relaxing and in one cell of its face, in O, Ca at 0.8 Å, O at 1.5 Å"], "other_endings": [], "bonding": "shortest distance across 2.46 Å (Ca–N, the film's atom first); contacts within 1.17 times their covalent radii and 0.7 Å of both atoms' shortest: Ca–N 6.1 per nm² at 2.46–2.68 Å, Ca–Ga 2.0 per nm² at 3.06 Å", "structure": {"cell_A": [[3.182, 0.0, 0.0], [0.0, 15.548, 0.0], [0.0, 0.0, 51.84]], "symbols": "Ga N Ga N Ga N Ga N Ga N Ga N Ga N Ga N Ga N Ga N Ga N Ga N Ga N Ga N Ga N Ga N Ga N Ga N Ga N Ga N Ga N Ga N Ga N Ga N Ga N Ga N Ga N Ga N Ga N Ga N Ga N Ga N Ga N Ga N Ga N Ga N Ga N Ga N Ga N Ga N Ga N Ga N O Ca O O Ca O O Ca O O Ca O O Ca O O Ca O O Ca O O Ca O O Ca O O Ca O O Ca O O Ca O O Ca O O Ca O O Ca O O Ca O O Ca O O Ca O O Ca O O Ca O O Ca O O Ca O O Ca O O Ca O O Ca O O Ca O O Ca O O Ca O O Ca O O Ca O", "substrate_atoms": 84, "positions_from_the_learned_potential_A": [[3.18, 5.01, 6.95], [0.0, 3.22, 6.69], [1.59, 2.61, 7.49], [1.59, 0.66, 7.56], [1.59, 5.16, 9.46], [1.59, 3.22, 9.41], [0.0, 2.61, 10.32], [3.18, 0.65, 10.33], [3.18, 5.18, 12.17], [3.18, 3.23, 12.17], [1.59, 2.59, 13.09], [1.59, 0.64, 13.09], [1.59, 5.18, 14.92], [1.59, 3.23, 14.92], [0.0, 2.59, 15.84], [0.0, 0.64, 15.84], [3.18, 5.18, 17.68], [3.18, 3.23, 17.68], [1.59, 2.59, 18.6], [1.59, 0.64, 18.6], [1.59, 5.18, 20.46], [1.59, 3.23, 20.45], [0.0, 2.6, 21.36], [0.0, 0.64, 21.37], [0.0, 5.26, 23.32], [0.0, 3.28, 23.26], [1.59, 2.48, 23.97], [1.59, 0.63, 24.08], [3.18, 10.2, 6.95], [0.0, 8.41, 6.69], [1.59, 7.79, 7.49], [1.59, 5.84, 7.56], [1.59, 10.35, 9.46], [1.59, 8.41, 9.41], [0.0, 7.79, 10.32], [3.18, 5.83, 10.33], [3.18, 10.37, 12.17], [3.18, 8.41, 12.17], [1.59, 7.77, 13.09], [1.59, 5.82, 13.09], [1.59, 10.37, 14.92], [1.59, 8.41, 14.92], [0.0, 7.77, 15.84], [0.0, 5.82, 15.84], [3.18, 10.37, 17.68], [3.18, 8.41, 17.68], [1.59, 7.77, 18.6], [1.59, 5.82, 18.6], [1.59, 10.37, 20.43], [1.59, 8.42, 20.41], [0.0, 7.74, 21.27], [3.18, 5.8, 21.36], [0.0, 10.38, 23.19], [0.0, 8.46, 23.08], [1.59, 7.74, 23.84], [1.59, 5.92, 24.11], [3.18, 15.38, 6.95], [0.0, 13.59, 6.69], [1.59, 12.97, 7.49], [1.59, 11.02, 7.56], [1.59, 15.53, 9.46], [1.59, 13.59, 9.41], [0.0, 12.97, 10.32], [3.18, 11.01, 10.33], [3.18, 15.55, 12.17], [3.18, 13.6, 12.17], [1.59, 12.96, 13.09], [1.59, 11.0, 13.09], [1.59, 15.55, 14.92], [1.59, 13.6, 14.92], [0.0, 12.96, 15.84], [0.0, 11.0, 15.84], [3.18, 15.55, 17.68], [3.18, 13.6, 17.68], [1.59, 12.96, 18.6], [1.59, 11.0, 18.6], [1.59, 0.03, 20.45], [1.59, 13.62, 20.43], [0.0, 12.96, 21.3], [0.0, 11.03, 21.32], [0.0, 0.01, 23.26], [0.0, 13.59, 23.22], [1.59, 12.77, 23.87], [1.59, 10.95, 24.08], [1.6, 6.8, 45.15], [0.01, 5.24, 44.34], [1.6, 6.8, 43.64], [0.0, 5.26, 41.67], [1.59, 6.81, 40.91], [0.0, 5.25, 40.16], [1.59, 6.81, 38.23], [0.0, 5.25, 37.47], [1.59, 6.81, 36.72], [0.0, 5.25, 34.79], [1.59, 6.81, 34.03], [0.0, 5.25, 33.27], [1.59, 6.81, 31.34], [0.0, 5.28, 30.54], [1.59, 6.84, 29.83], [0.01, 5.35, 27.97], [1.59, 6.68, 26.75], [0.0, 5.06, 26.5], [1.6, 3.69, 45.15], [0.01, 2.13, 44.34], [1.6, 3.69, 43.64], [0.0, 2.15, 41.67], [1.59, 3.7, 40.91], [0.0, 2.14, 40.16], [1.59, 3.7, 38.23], [0.0, 2.14, 37.47], [1.59, 3.7, 36.72], [0.0, 2.14, 34.79], [1.59, 3.7, 34.03], [0.0, 2.14, 33.27], [1.59, 3.7, 31.34], [0.0, 2.13, 30.7], [1.6, 3.65, 29.83], [0.0, 2.01, 27.56], [1.59, 3.67, 27.44], [0.01, 2.31, 26.07], [1.6, 0.58, 45.15], [0.01, 14.57, 44.34], [1.6, 0.58, 43.64], [0.0, 14.59, 41.67], [1.59, 0.59, 40.91], [0.0, 14.58, 40.16], [1.59, 0.59, 38.23], [0.0, 14.58, 37.47], [1.59, 0.59, 36.72], [0.0, 14.58, 34.79], [1.59, 0.59, 34.03], [0.0, 14.58, 33.27], [1.59, 0.59, 31.34], [0.0, 14.61, 30.61], [1.6, 0.61, 29.83], [0.0, 14.67, 27.74], [1.59, 0.53, 26.57], [0.0, 14.4, 26.25], [1.6, 13.02, 45.15], [0.01, 11.46, 44.34], [1.6, 13.01, 43.64], [0.0, 11.48, 41.67], [1.59, 13.03, 40.91], [0.0, 11.47, 40.16], [1.59, 13.03, 38.23], [0.0, 11.47, 37.47], [1.59, 13.03, 36.72], [0.0, 11.47, 34.79], [1.59, 13.03, 34.03], [0.0, 11.47, 33.27], [1.59, 13.03, 31.34], [0.0, 11.45, 30.57], [1.6, 13.05, 29.84], [3.18, 11.31, 27.89], [1.59, 13.01, 27.48], [0.0, 11.65, 26.42], [1.6, 9.91, 45.15], [0.01, 8.35, 44.34], [1.6, 9.9, 43.64], [0.0, 8.37, 41.67], [1.59, 9.92, 40.91], [0.0, 8.36, 40.16], [1.59, 9.92, 38.23], [0.0, 8.36, 37.47], [1.59, 9.92, 36.72], [0.0, 8.36, 34.79], [1.59, 9.92, 34.03], [0.0, 8.36, 33.27], [1.59, 9.92, 31.34], [0.0, 8.37, 30.66], [1.6, 9.9, 29.83], [0.0, 8.35, 27.2], [1.59, 10.02, 26.54], [0.01, 8.33, 25.69]], "relaxed_positions_A": [[3.18, 5.01, 6.95], [0.0, 3.22, 6.69], [1.59, 2.61, 7.49], [1.59, 0.66, 7.56], [1.59, 5.16, 9.46], [1.59, 3.22, 9.41], [0.0, 2.61, 10.32], [3.18, 0.65, 10.33], [3.18, 5.18, 12.17], [3.18, 3.23, 12.17], [1.59, 2.59, 13.09], [1.59, 0.64, 13.09], [1.59, 5.18, 14.92], [1.59, 3.23, 14.92], [0.0, 2.59, 15.84], [0.0, 0.64, 15.84], [3.18, 5.18, 17.68], [3.18, 3.23, 17.68], [1.59, 2.59, 18.6], [1.59, 0.64, 18.6], [1.59, 5.19, 20.46], [1.59, 3.23, 20.45], [0.0, 2.59, 21.36], [0.0, 0.64, 21.36], [0.0, 5.25, 23.32], [-0.0, 3.27, 23.26], [1.59, 2.47, 23.97], [1.59, 0.62, 24.07], [3.18, 10.2, 6.95], [0.0, 8.41, 6.69], [1.59, 7.79, 7.49], [1.59, 5.84, 7.56], [1.59, 10.35, 9.46], [1.59, 8.41, 9.41], [0.0, 7.79, 10.32], [3.18, 5.83, 10.33], [3.18, 10.37, 12.17], [3.18, 8.41, 12.17], [1.59, 7.77, 13.09], [1.59, 5.82, 13.09], [1.59, 10.37, 14.92], [1.59, 8.41, 14.92], [0.0, 7.77, 15.84], [0.0, 5.82, 15.84], [3.18, 10.37, 17.68], [3.18, 8.41, 17.68], [1.59, 7.77, 18.6], [1.59, 5.82, 18.6], [1.59, 10.37, 20.43], [1.59, 8.42, 20.41], [-0.0, 7.74, 21.27], [3.18, 5.81, 21.37], [0.0, 10.38, 23.2], [-0.0, 8.46, 23.08], [1.59, 7.74, 23.84], [1.59, 5.92, 24.13], [3.18, 15.38, 6.95], [0.0, 13.59, 6.69], [1.59, 12.97, 7.49], [1.59, 11.02, 7.56], [1.59, 15.53, 9.46], [1.59, 13.59, 9.41], [0.0, 12.97, 10.32], [3.18, 11.01, 10.33], [3.18, 15.55, 12.17], [3.18, 13.6, 12.17], [1.59, 12.96, 13.09], [1.59, 11.0, 13.09], [1.59, 15.55, 14.92], [1.59, 13.6, 14.92], [0.0, 12.96, 15.84], [0.0, 11.0, 15.84], [3.18, 15.55, 17.68], [3.18, 13.6, 17.68], [1.59, 12.96, 18.6], [1.59, 11.0, 18.6], [1.59, 0.03, 20.45], [1.59, 13.62, 20.44], [0.0, 12.96, 21.31], [0.0, 11.02, 21.33], [0.0, 0.0, 23.25], [0.0, 13.59, 23.22], [1.59, 12.79, 23.9], [1.59, 10.95, 24.09], [1.6, 6.78, 45.13], [0.01, 5.22, 44.32], [1.6, 6.78, 43.61], [0.0, 5.24, 41.65], [1.59, 6.79, 40.88], [0.0, 5.24, 40.14], [1.59, 6.79, 38.21], [0.0, 5.24, 37.45], [1.59, 6.79, 36.69], [0.0, 5.24, 34.76], [1.59, 6.79, 34.0], [0.0, 5.24, 33.24], [1.59, 6.79, 31.32], [0.0, 5.27, 30.46], [1.59, 6.83, 29.81], [0.0, 5.34, 27.96], [1.59, 6.66, 26.7], [0.0, 5.04, 26.49], [1.6, 3.67, 45.13], [0.01, 2.11, 44.32], [1.6, 3.67, 43.61], [0.0, 2.13, 41.65], [1.59, 3.68, 40.88], [0.0, 2.13, 40.14], [1.59, 3.68, 38.21], [0.0, 2.13, 37.45], [1.59, 3.68, 36.69], [0.0, 2.13, 34.76], [1.59, 3.68, 34.0], [0.0, 2.13, 33.24], [1.59, 3.68, 31.32], [0.0, 2.11, 30.68], [1.59, 3.62, 29.82], [0.0, 1.99, 27.54], [1.59, 3.64, 27.43], [0.0, 2.28, 26.05], [1.6, 0.56, 45.13], [0.01, 14.55, 44.32], [1.6, 0.56, 43.61], [0.0, 14.57, 41.65], [1.59, 0.57, 40.88], [0.0, 14.56, 40.14], [1.59, 0.57, 38.21], [0.0, 14.56, 37.45], [1.59, 0.57, 36.69], [0.0, 14.56, 34.76], [1.59, 0.57, 34.0], [0.0, 14.56, 33.24], [1.59, 0.57, 31.32], [0.0, 14.59, 30.56], [1.59, 0.6, 29.81], [0.0, 14.64, 27.71], [1.59, 0.5, 26.53], [0.0, 14.36, 26.22], [1.6, 13.0, 45.13], [0.01, 11.44, 44.32], [1.6, 13.0, 43.61], [0.0, 11.46, 41.65], [1.59, 13.01, 40.88], [0.0, 11.45, 40.14], [1.59, 13.01, 38.21], [0.0, 11.46, 37.45], [1.59, 13.01, 36.69], [0.0, 11.45, 34.76], [1.59, 13.01, 34.0], [0.0, 11.45, 33.24], [1.59, 13.01, 31.32], [0.0, 11.42, 30.49], [1.59, 13.04, 29.82], [3.18, 11.28, 27.9], [1.59, 12.98, 27.47], [0.0, 11.61, 26.44], [1.6, 9.89, 45.13], [0.01, 8.33, 44.32], [1.6, 9.89, 43.61], [0.0, 8.35, 41.65], [1.59, 9.9, 40.88], [0.0, 8.34, 40.14], [1.59, 9.9, 38.21], [0.0, 8.35, 37.45], [1.59, 9.9, 36.69], [0.0, 8.34, 34.76], [1.59, 9.9, 34.0], [0.0, 8.34, 33.24], [1.59, 9.9, 31.32], [0.0, 8.35, 30.64], [1.59, 9.87, 29.81], [0.0, 8.33, 27.18], [1.59, 9.98, 26.52], [0.0, 8.31, 25.67]], "largest_force_eV_per_A": 0.03}, "notes_on_the_results": {"warnings": ["In the slab of CaO₂, the elements' potentials have shifted from the bulk's by amounts that differ by 0.61 eV, and their mean places its edges."]}, "run_times": ["structure search with the learned potential PET-MAD and D3 (174 atoms): 464 s on 16 vCPUs (AMD EPYC).", "r²SCAN+rVV10 potentials and edges of a bulk crystal in our DFT code, 2 runs (3 to 4 atoms): 4 to 6 s each on 16 vCPUs (AMD EPYC, Intel Xeon).", "HSE06 band edges of a bulk crystal in our DFT code, 2 runs (3 to 4 atoms): 6 to 9 s each on 16 vCPUs (AMD EPYC, Intel Xeon).", "r²SCAN+rVV10 relaxation of a slab in our DFT code, 3 runs (84 to 174 atoms): 109 to 896 s each on 16 vCPUs (Intel Xeon).", "r²SCAN+rVV10 single point of a slab in our DFT code, 3 runs (84 to 174 atoms): 69 to 713 s each on 16 vCPUs (Intel Xeon)."]}